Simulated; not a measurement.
{"material": "P6₃/mmc NbSe₂(0001) on 6H SiC(0001)B", "family": "metals on semiconductors and insulators", "design": {"substrate": "SiC 6H", "film": "NbSe2", "fit": 1}, "method": "One abrupt interface between two stoichiometric slabs in vacuum, at 0 K, with the film strained to the substrate. Indices are on the axes of each space group's standard setting. Each crystal was relaxed beforehand in r²SCAN+rVV10 in VASP. The learned potential PET-MAD ranked its faces and endings, and with D3 chose the arrangement, and but for magnetic metals and some other magnets set the film's thinning and inner displacements and each slab's far face, which DFT holds as they are. r²SCAN+rVV10 in our DFT code (PAW, 480 eV, dipole correction) relaxed up to 6 Å on each side of the interface, and the same atoms of each slab alone, for up to three pairs of endings. The values are those of the pair with the highest work of separation less the cost of its two cuts, which is the potential's less what the bare slabs gain in DFT. Band edges are those of the unstrained bulk crystals in HSE06, plus any spin–orbit shift from r²SCAN in VASP, lined up by the atoms' potentials in each slab's middle, and followed to the interface along any field there.", "check_against_measurements": {"summary": "The barriers were compared with published measurements on 249 pairs, whatever face was measured and with a pair's two barriers related by its measured gap, and were 0.45 eV off for electrons and 0.53 for holes (root mean square), with the largest misses on wide gaps. Their differences between two substrates under one metal beat predicting none, though for electrons only narrowly without the gaps of over 5 eV, but those between two metals on one substrate didn't: they were 0.44 eV off against 0.38, though 70% of those measured at 0.2 eV or more had the right sign. The works were compared with those of 62 pairs, mostly from liquid drops on ceramics or glass and then raised by 28% (the median by which the solid metals' calculated surface energies exceed their liquids' measured surface tensions), and were 0.76 J/m² too high on average, most of all on nitrides, SiC and diamond, and their differences were worse than predicting none (1.04 against 0.54 J/m²). The dipole is unchecked. Where two metals' barriers were calculated to differ by 0.65 eV or more, the measured difference was typically a third of that, so a ranking of metals is the calculation's, and may not hold in real contacts. The 25 electron barriers that were calculated at 0.6 eV or less, with 1.5 eV or more for holes, were 0.5 eV too low on average. About a fifth of the library was added after this comparison: most of its magnets, ordered alloys and semimetals, every crystal of over 24 atoms, and those with Pr, Nd or a noble gas. Eleven electron barriers with those metals, seven of them Cr's, were then 0.77 eV off, or 0.43 without Cr on BN, which was 2.2 eV too low. Three more were stopped unfinished.", "properties": {"electron barrier": {"bar": "missed, with an error in a change of substrate of 0.63 eV, against a bar of 0.40 and 1.31 for predicting no change", "least_change_taken_as_resolved": "0.65 eV"}, "hole barrier": {"bar": "missed, with an error in a change of substrate of 0.80 eV, against a bar of 0.40 and 1.71 for predicting no change", "least_change_taken_as_resolved": "0.8 eV"}}, "failed": {"a barrier's change between two metals on one substrate": "an error of 0.44 eV, against a bar of 0.40 and 0.38 for predicting no change", "work of separation": "an error in a change of 1.04 J/m², against a bar of 0.45 and 0.54 for predicting no change"}}, "known_limit": "Against measurements of liquid metals on crystals with a gap, this method's works of separation did worse than predicting no change. They are those of ideal, clean faces, and can be many times the measured ones, above all on diamond, SiC and nitrides.", "warnings": ["Nothing tests how far the two crystals would react in time, or whether this interface could be grown. Other faces, endings or oxygen contents can give very different values."], "caution": "Some of these results are doubtful; see the notes after them.", "substrate": {"formula": "SiC", "space_group": "P6_3mc (6H)", "lattice_lengths_A": [3.074, 3.074, 15.086], "face": "(0001)B", "cells_in_the_ending": 4, "outer_planes_before_relaxing": "Si, C₄ at 1.9 Å, Si₄ at 2.5 Å", "on_the_relaxed_bare_face": "each element's outermost atom lies at a depth of 0.0 Å for Si and 0.9 Å for C", "hse06_gap_eV": 2.91, "r2scan_rvv10_gap_without_spin_orbit_coupling_eV": 2.36, "spin_orbit_coupling_included": false, "bare_ionisation_energy_eV": 5.85, "bare_electron_affinity_eV": 2.94}, "film": {"formula": "NbSe2", "space_group": "P6_3/mmc", "lattice_lengths_A": [3.467, 3.467, 12.687], "face": "(0001)", "cells_in_the_ending": 1, "outer_planes_before_relaxing": "Se, Nb at 1.7 Å", "on_the_relaxed_bare_face": "each element's outermost atom lies at a depth of 0.0 Å for Se and 1.6 Å for Nb", "note": "The lattice lengths are the unstrained crystal's, and the bare levels the strained film's.", "bare_work_function_eV": 5.85}, "fit": "3 cells of NbSe₂(0001) on 4 of SiC(0001)B, with [01-10] along [11-20], in 32.7 Å² and 90 atoms; the film is strained by +2.4% and +2.4% in the plane and −1.5% along its normal", "values": {"electron_barrier_eV": 2.14, "hole_barrier_eV": 0.78, "work_of_separation_J_per_m2": 1.03, "shortest_distance_across_A": 2.32, "interface_dipole_eV": 0.77}, "standard_errors": {"electron_barrier_eV": 0.14, "hole_barrier_eV": 0.14, "interface_dipole_eV": 0.14}, "definitions": {"electron_barrier_eV": "The substrate's conduction edge less the Fermi level.", "hole_barrier_eV": "The Fermi level less the substrate's valence edge.", "work_of_separation_J_per_m2": "The energy to part the interface into two relaxed slabs, with the film still strained.", "shortest_distance_across_A": "The shortest distance between an atom of the substrate and one of the film.", "interface_dipole_eV": "How far joining raises the film's levels against the substrate's, from where a common vacuum level puts them.", "standard_errors": "Rough allowances for tied endings, a field in a slab, charge in r²SCAN's bands or a semimetal's gap on the k-mesh. They aren't statistical, and leave out the method's own error."}, "search": ["the learned potential PET-MAD, with D3's dispersion, relaxed 30 placings of 3 pairs of endings, and has a work of separation of 1.22 J/m² for this one", "SiC(0001)B is made neutral by a partly filled outer plane, and ends, before relaxing and in 4 cells of its face, in Si, C₄ at 1.9 Å, Si₄ at 2.5 Å", "NbSe₂ ends, before relaxing and in one cell of its face, in Se, Nb at 1.7 Å"], "other_endings": ["in the same DFT with SiC ending in C₃, Si₄ at 0.6 Å, C₄ at 2.5 Å, which ranks 0.38 J/m² behind: electron barrier 1.65 eV, hole barrier 1.26 eV, dipole −0.27 eV and work of separation 0.86 J/m², with a bare ionisation energy of 7.38 eV for SiC and Se–C nearest across (its joined cell's furthest atom, of Se, moved 0.19 Å; less sure, for a field in a slab and states deep in a bare slab's gap)", "in the same DFT with SiC ending in another arrangement of the same planes, which ranks 1.00 J/m² behind: electron barrier 2.02 eV, hole barrier 0.89 eV, dipole +0.96 eV and work of separation 0.06 J/m², with a bare ionisation energy of 5.78 eV for SiC and Se–Si nearest across (its joined cell's furthest atom, of Se, moved 0.19 Å; less sure, for a field in a slab, states deep in a bare slab's gap and a rearranged bare slab)"], "bonding": "shortest distance across 2.32 Å (Se–Si, the film's atom first); contacts within 1.17 times their covalent radii and 0.7 Å of both atoms' shortest: Se–Si 3.1 per nm² at 2.32 Å", "structure": {"cell_A": [[6.149, 0.0, 0.0], [-3.074, 5.325, 0.0], [0.0, 0.0, 46.08]], "symbols": "Si Si Si C C C C Si Si Si Si C C C C Si Si Si Si C C C C Si Si Si Si C C C C Si Si Si Si C C C C Si Si Si Si C C C C Si Si Si Si C C C C Si Si Si Si C C C C Si Si Si Si C C C C Si Se Nb Se Se Nb Se Se Nb Se Se Nb Se Se Nb Se Se Nb Se", "substrate_atoms": 72, "positions_from_the_learned_potential_A": [[1.49, 4.41, 6.56], [-1.49, 4.41, 6.55], [0.0, 1.83, 6.55], [6.15, 0.0, 6.78], [-1.52, 2.67, 6.81], [-0.0, 5.31, 6.81], [1.52, 2.67, 6.81], [0.0, 0.0, 8.78], [4.59, 2.65, 8.67], [3.07, 0.03, 8.67], [1.56, 2.65, 8.67], [1.53, 4.44, 9.31], [3.07, 1.78, 9.33], [-1.53, 4.44, 9.32], [0.0, 1.78, 9.32], [1.54, 4.44, 11.22], [3.07, 1.77, 11.22], [-1.54, 4.44, 11.22], [-0.0, 1.77, 11.22], [4.61, 0.89, 11.84], [3.07, 3.55, 11.84], [1.54, 0.89, 11.84], [-0.0, 3.55, 11.84], [4.61, 0.89, 13.73], [3.07, 3.55, 13.73], [1.54, 0.89, 13.73], [-0.0, 3.55, 13.73], [0.0, 0.0, 14.35], [-1.54, 2.66, 14.35], [3.07, -0.0, 14.35], [1.54, 2.66, 14.35], [0.0, 0.0, 16.24], [-1.54, 2.66, 16.24], [3.07, -0.0, 16.24], [1.54, 2.66, 16.24], [4.61, 0.89, 16.87], [3.07, 3.55, 16.87], [1.54, 0.89, 16.87], [-0.0, 3.55, 16.87], [4.61, 0.89, 18.76], [3.07, 3.55, 18.76], [1.54, 0.89, 18.76], [-0.0, 3.55, 18.76], [1.54, 4.44, 19.38], [3.07, 1.77, 19.38], [-1.54, 4.44, 19.38], [-0.0, 1.77, 19.38], [1.54, 4.44, 21.27], [3.07, 1.77, 21.27], [-1.54, 4.44, 21.27], [-0.0, 1.77, 21.27], [0.0, 0.0, 21.89], [-1.54, 2.66, 21.89], [3.07, -0.0, 21.89], [1.54, 2.66, 21.89], [-3.06, 5.32, 23.8], [-1.54, 2.68, 23.8], [-0.02, 5.31, 23.8], [1.54, 2.66, 23.77], [1.53, 4.43, 24.36], [3.07, 1.78, 24.36], [-1.54, 4.44, 24.54], [0.0, 1.78, 24.36], [1.53, 4.5, 26.24], [3.13, 1.74, 26.24], [-1.54, 4.43, 26.64], [-0.06, 1.74, 26.24], [4.61, 0.89, 26.76], [2.97, 3.49, 26.96], [1.54, 1.01, 26.96], [0.11, 3.49, 26.96], [1.54, 2.66, 27.93], [-0.55, 2.64, 39.53], [0.48, 4.42, 37.89], [-0.55, 2.65, 36.28], [-1.54, 4.44, 33.42], [0.46, 4.52, 31.77], [-1.54, 4.44, 30.11], [2.53, 4.42, 39.53], [0.48, 0.87, 37.89], [2.52, 4.42, 36.28], [4.61, 0.89, 33.42], [0.46, 0.81, 31.77], [4.61, 0.89, 30.1], [2.53, 0.87, 39.53], [3.55, 2.65, 37.89], [2.52, 0.87, 36.28], [1.53, 2.67, 33.3], [3.67, 2.66, 31.77], [1.53, 2.67, 30.24]], "relaxed_positions_A": [[1.49, 4.41, 6.56], [-1.49, 4.41, 6.55], [0.0, 1.83, 6.55], [6.15, 0.0, 6.78], [-1.52, 2.67, 6.81], [-0.0, 5.31, 6.81], [1.52, 2.67, 6.81], [0.0, 0.0, 8.78], [4.59, 2.65, 8.67], [3.07, 0.03, 8.67], [1.56, 2.65, 8.67], [1.53, 4.44, 9.31], [3.07, 1.78, 9.33], [-1.53, 4.44, 9.32], [0.0, 1.78, 9.32], [1.54, 4.44, 11.22], [3.07, 1.77, 11.22], [-1.54, 4.44, 11.22], [0.0, 1.77, 11.22], [4.61, 0.89, 11.84], [3.07, 3.55, 11.84], [1.54, 0.89, 11.84], [0.0, 3.55, 11.84], [4.61, 0.89, 13.73], [3.07, 3.55, 13.73], [1.54, 0.89, 13.73], [0.0, 3.55, 13.73], [0.0, 0.0, 14.35], [-1.54, 2.66, 14.35], [3.07, 0.0, 14.35], [1.54, 2.66, 14.35], [0.0, 0.0, 16.24], [-1.54, 2.66, 16.24], [3.07, 0.0, 16.24], [1.54, 2.66, 16.24], [4.61, 0.89, 16.87], [3.07, 3.55, 16.87], [1.54, 0.89, 16.87], [0.0, 3.55, 16.87], [4.61, 0.89, 18.76], [3.07, 3.55, 18.76], [1.54, 0.89, 18.76], [0.0, 3.55, 18.76], [1.54, 4.44, 19.38], [3.07, 1.77, 19.38], [-1.54, 4.44, 19.38], [0.0, 1.77, 19.38], [1.54, 4.44, 21.27], [3.07, 1.77, 21.27], [-1.54, 4.44, 21.27], [0.0, 1.77, 21.27], [0.0, 0.0, 21.89], [-1.54, 2.66, 21.89], [3.07, 0.0, 21.89], [1.54, 2.66, 21.89], [-3.06, 5.32, 23.8], [-1.54, 2.68, 23.8], [-0.02, 5.32, 23.8], [1.54, 2.66, 23.77], [1.54, 4.43, 24.37], [3.07, 1.78, 24.37], [-1.54, 4.44, 24.55], [0.0, 1.78, 24.37], [1.54, 4.48, 26.24], [3.11, 1.75, 26.24], [-1.54, 4.44, 26.62], [-0.04, 1.75, 26.24], [4.61, 0.89, 26.74], [2.97, 3.49, 26.98], [1.54, 1.01, 26.98], [0.1, 3.49, 26.98], [1.54, 2.66, 27.95], [-0.51, 2.67, 39.69], [0.51, 4.44, 38.05], [-0.51, 2.67, 36.44], [-1.54, 4.44, 33.46], [0.47, 4.51, 31.81], [-1.54, 4.44, 30.15], [2.56, 4.44, 39.69], [0.51, 0.89, 38.05], [2.56, 4.44, 36.44], [4.61, 0.89, 33.46], [0.46, 0.82, 31.81], [4.61, 0.89, 30.13], [2.56, 0.89, 39.69], [3.59, 2.67, 38.05], [2.56, 0.89, 36.44], [1.53, 2.66, 33.35], [3.66, 2.66, 31.81], [1.53, 2.66, 30.27]], "largest_force_eV_per_A": 0.025}, "notes_on_the_results": {"warnings": ["The slab of SiC carries a field, by which its levels are put 0.92 eV higher at the interface than in its middle. The values are less sure for that.", "Alone, the slab of SiC has states deep in its gap, as a face that isn't fully reconstructed does. Its bare levels, the dipole and the work may therefore be far from a real surface's, and so may the line-up where the crystals hardly bond.", "The joined cell has rearranged, moving an atom of Si in SiC by 2.0 Å, and another search could end elsewhere.", "Alone, the slab of SiC has rearranged, moving an atom of Si by 2.0 Å. Its bare levels are that slab's, and the work is measured against it."]}, "run_times": ["structure search with the learned potential PET-MAD and D3 (90 atoms): 308 s on 16 vCPUs (AMD EPYC).", "r²SCAN+rVV10 potentials and edges of a bulk crystal in our DFT code (12 atoms): 10 s on 16 vCPUs (AMD EPYC).", "HSE06 band edges of a bulk crystal in our DFT code (12 atoms): 13 s on 16 vCPUs (Intel Xeon).", "r²SCAN+rVV10 relaxation of a slab in our DFT code, 7 runs (18 to 90 atoms): 31 to 315 s each on 16 vCPUs (AMD EPYC, Intel Xeon).", "r²SCAN+rVV10 single point of a slab in our DFT code, 7 runs (18 to 90 atoms): 12 to 177 s each on 16 vCPUs (AMD EPYC, Intel Xeon)."]}